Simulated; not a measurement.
{"series": "The cleavage of fcc Cu, with Sn on Cu sites, 1 in 4 cells", "what_changes": "the plane", "about": "These values are gathered from the members' own records, and the series may have further members that aren't given here. A pair of members is compared in the methods that have both. The methods disagree on it if two put it in opposite orders, each by more than any stated margin, and it's otherwise too close to tell if one is within that margin. Signs are counted likewise. A percentage is null where the mean size is within the margin. Agreement between methods doesn't show that they're right.", "quantities": [{"quantity": "the change in the relaxed work of separation, in eV for each guest", "methods_and_checks": ["The work of separation is the energy to part the crystal at a cut, per unit area, and so is the sum of the two new faces' energies. The rigid one moves the two sides apart with no atom relaxed, and the traction is its slope with the opening. The relaxed work's change for each guest is the guest's energy on the new face less that in the crystal, which is the segregation energy in Rice and Wang's theory of embrittlement. A negative one weakens the crystal. The number of guests is fixed, as in a fast fracture, and every cell is neutral. r²SCAN relaxed a member in VASP 6.6.1 (a patched build), and any other functional is a single point on its structures, strained to its own lattice but for HSE06 and r²SCAN+rVV10. On the cases calculated so far, the main method missed its check against published measurements, most of them taken from abstracts or at second hand: against solutes' measured enthalpies of segregation to elements' surfaces, the sign was right in 63 of 69. The size was off by 85% (0.33 eV) at the median of 30, and typically 1.7 times the measured one, and the order was right in 87% of the pairs whose measurements differ by over 30%."], "members": [{"member": "(1 1 1)", "r2SCAN": -1.62, "PBEsol": -1.52, "RPBE": -1.26, "r2SCAN+rVV10": -1.62}, {"member": "(1 0 0)", "r2SCAN": -1.51, "PBEsol": -1.43, "RPBE": -1.18, "r2SCAN+rVV10": -1.56}, {"member": "(1 1 0)", "r2SCAN": -1.63, "PBEsol": -1.54, "RPBE": -1.29, "r2SCAN+rVV10": -1.65}], "agreement": {"margin": 0.03, "all methods": {"on_each_member's_sign": {"agree": 3, "disagree": 0}, "on_each_pair's_order": {"agree": 2, "disagree": 0, "too_close_to_tell": 1}}, "PBEsol against r2SCAN": {"on_each_member's_sign": {"agree": 3, "disagree": 0}, "on_each_pair's_order": {"agree": 2, "disagree": 0, "too_close_to_tell": 1}, "mean_difference": 0.09, "mean_absolute_difference_as_percent_of_the_mean_size": 5.7, "mean_absolute_difference_in_changes_between_members_as_percent_of_their_mean_size": 16.7}, "RPBE against r2SCAN": {"on_each_member's_sign": {"agree": 3, "disagree": 0}, "on_each_pair's_order": {"agree": 2, "disagree": 0, "too_close_to_tell": 1}, "mean_difference": 0.343, "mean_absolute_difference_as_percent_of_the_mean_size": 21.6, "mean_absolute_difference_in_changes_between_members_as_percent_of_their_mean_size": 25.0}, "r2SCAN+rVV10 against r2SCAN": {"on_each_member's_sign": {"agree": 3, "disagree": 0}, "on_each_pair's_order": {"agree": 2, "disagree": 0, "too_close_to_tell": 1}, "mean_difference": -0.0233, "mean_absolute_difference_as_percent_of_the_mean_size": 1.5, "mean_absolute_difference_in_changes_between_members_as_percent_of_their_mean_size": 41.7}}}, {"quantity": "the change in the peak of the rigid traction, in per cent", "methods_and_checks": ["The work of separation is the energy to part the crystal at a cut, per unit area, and so is the sum of the two new faces' energies. The rigid one moves the two sides apart with no atom relaxed, and the traction is its slope with the opening. The relaxed work's change for each guest is the guest's energy on the new face less that in the crystal, which is the segregation energy in Rice and Wang's theory of embrittlement. A negative one weakens the crystal. The number of guests is fixed, as in a fast fracture, and every cell is neutral. r²SCAN relaxed a member in VASP 6.6.1 (a patched build), and any other functional is a single point on its structures, strained to its own lattice but for HSE06 and r²SCAN+rVV10. On the cases calculated so far, the main method missed its check against published measurements, most of them taken from abstracts or at second hand: against solutes' measured enthalpies of segregation to elements' surfaces, the sign was right in 63 of 69. The size was off by 85% (0.33 eV) at the median of 30, and typically 1.7 times the measured one, and the order was right in 87% of the pairs whose measurements differ by over 30%."], "members": [{"member": "(1 1 1)", "r2SCAN": -25.7, "PBEsol": -22.4, "RPBE": -23.9, "r2SCAN+rVV10": -23.6}, {"member": "(1 0 0)", "r2SCAN": -18.5, "PBEsol": -17.2, "RPBE": -17.5, "r2SCAN+rVV10": -17.3}, {"member": "(1 1 0)", "r2SCAN": -17.5, "PBEsol": -16.1, "RPBE": -17.0, "r2SCAN+rVV10": -16.8}], "agreement": {"margin": 1.0, "all methods": {"on_each_member's_sign": {"agree": 3, "disagree": 0}, "on_each_pair's_order": {"agree": 2, "disagree": 0, "too_close_to_tell": 1}}, "PBEsol against r2SCAN": {"on_each_member's_sign": {"agree": 3, "disagree": 0}, "on_each_pair's_order": {"agree": 2, "disagree": 0, "too_close_to_tell": 1}, "mean_difference": 2.0, "mean_absolute_difference_as_percent_of_the_mean_size": 9.7, "mean_absolute_difference_in_changes_between_members_as_percent_of_their_mean_size": 24.4}, "RPBE against r2SCAN": {"on_each_member's_sign": {"agree": 3, "disagree": 0}, "on_each_pair's_order": {"agree": 2, "disagree": 0, "too_close_to_tell": 1}, "mean_difference": 1.1, "mean_absolute_difference_as_percent_of_the_mean_size": 5.3, "mean_absolute_difference_in_changes_between_members_as_percent_of_their_mean_size": 15.9}, "r2SCAN+rVV10 against r2SCAN": {"on_each_member's_sign": {"agree": 3, "disagree": 0}, "on_each_pair's_order": {"agree": 2, "disagree": 0, "too_close_to_tell": 1}, "mean_difference": 1.33, "mean_absolute_difference_as_percent_of_the_mean_size": 6.5, "mean_absolute_difference_in_changes_between_members_as_percent_of_their_mean_size": 17.1}}}]}